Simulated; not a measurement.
{"material": "amorphous Ge₁₂Sb₁₁Se₅₁.₆S₂₅.₄", "family": "chalcogenide glasses", "design": {"Ge": 12, "As": 0, "Sb": 11, "Si": 0, "Ga": 0, "chalcogens": {"Se": 67, "S": 33}}, "nominal_atomic_percent": {"Ge": 12, "Sb": 11, "Se": 51.59, "S": 25.41}, "method": "One small cell of this glass. Two learned potentials were used, both NEPs fitted to r²SCAN-D3. The second is the first, fitted further with 1,739 structures of Sb with S, Se or Te. The second quenched this cell from the melt, at the density of its own larger glasses. The first's quench, which is also among the runs, only gave the glass's own record its density. r²SCAN-D3 in the DFT code relaxed the atoms without spin, with the volume held, and HSE06 was run on the result. A gap lies between a cell's highest filled and lowest empty levels at Γ. The gap without tail states leaves about four orbitals per hundred atoms out of each band. The formation energy is from the elements' crystals, with no correction. The quench is many orders of magnitude faster than any real melt's, and the glass has no hydrogen or pores, so a deposited film may be denser or lighter. This composition may crystallise or unmix when it is really melted. The potentials' structures are approximate, which can leave the gaps a little too narrow, and the second's haven't been compared with measurements.", "check_against_measurements": "None of these values has been checked against measurements.", "atoms_in_the_cell": {"Ge": 10, "S": 20, "Sb": 10, "Se": 42}, "shows_crystalline_order": false, "formation_energy_ev_per_atom": -0.12, "r2scan_gap_ev": null, "r2scan_gap_without_tail_states_ev": 1.959, "hse06_gap_ev": null, "hse06_gap_without_tail_states_ev": 2.546, "relaxation": {"converged": true, "largest_force_left_ev_per_angstrom": 0.038}, "structure_from_the_learned_potential": {"cubic_cell_side_angstrom": 13.681, "positions_angstrom": {"Ge": [[8.099, 12.977, 1.23], [13.298, 11.95, 0.641], [3.15, 9.045, 5.831], [13.439, 10.342, 6.577], [1.098, 1.856, 1.926], [2.563, 11.339, 8.48], [7.396, 13.308, 11.71], [4.973, 8.898, 3.061], [8.338, 10.08, 3.098], [8.716, 6.852, 2.113]], "S": [[2.937, 9.599, 3.691], [12.958, 1.843, 0.623], [1.249, 8.373, 12.773], [10.713, 6.156, 1.323], [7.853, 4.668, 13.545], [3.574, 3.538, 5.593], [7.098, 1.852, 6.615], [12.137, 4.314, 3.667], [7.076, 5.367, 1.653], [9.047, 12.44, 12.959], [1.995, 3.896, 2.08], [9.646, 8.985, 4.537], [11.789, 9.564, 7.872], [6.33, 10.375, 4.062], [9.833, 1.161, 8.968], [7.742, 1.811, 11.356], [9.27, 12.106, 2.919], [11.861, 6.189, 3.057], [2.677, 5.816, 9.403], [8.111, 1.56, 1.437]], "Sb": [[2.301, 10.518, 12.157], [3.437, 1.084, 5.832], [1.213, 3.984, 4.423], [8.516, 3.173, 8.389], [6.373, 2.88, 4.366], [2.556, 7.352, 0.896], [6.089, 3.161, 12.615], [1.345, 0.83, 10.259], [4.311, 6.604, 11.055], [3.547, 3.512, 9.103]], "Se": [[5.101, 6.653, 3.883], [10.775, 11.412, 8.459], [2.78, 2.635, 11.454], [10.103, 6.9, 11.755], [2.522, 0.33, 0.811], [8.24, 8.921, 1.048], [8.679, 7.019, 4.468], [9.861, 4.607, 11.193], [5.369, 0.979, 7.717], [6.064, 4.735, 10.483], [2.078, 9.455, 9.777], [5.27, 13.029, 12.757], [11.695, 1.344, 7.859], [7.537, 12.236, 9.583], [5.065, 0.758, 3.797], [3.435, 5.353, 13.157], [12.056, 3.737, 10.933], [9.848, 12.111, 6.404], [10.649, 5.91, 7.321], [0.7, 12.347, 7.418], [1.71, 12.003, 1.781], [12.852, 5.155, 7.654], [6.054, 10.475, 9.984], [12.624, 11.111, 4.462], [8.701, 1.99, 3.525], [0.653, 1.401, 4.213], [9.765, 3.975, 6.272], [5.864, 12.184, 1.204], [4.564, 7.142, 6.122], [3.47, 13.027, 9.903], [8.828, 7.857, 10.02], [1.379, 2.288, 8.082], [7.193, 8.948, 11.362], [12.097, 9.938, 1.162], [13.321, 9.378, 3.051], [1.018, 8.34, 6.58], [0.023, 11.87, 11.996], [11.905, 0.061, 1.426], [11.245, 0.217, 5.816], [4.725, 8.812, 0.693], [13.164, 5.506, 9.953], [4.227, 10.906, 6.85]]}}, "structure_relaxed_by_dft": {"cubic_cell_side_angstrom": 13.681, "positions_angstrom": {"Ge": [[7.819, 12.966, 1.471], [12.944, 11.915, 0.359], [3.172, 9.082, 5.799], [13.436, 10.16, 6.582], [0.444, 1.92, 1.448], [2.427, 11.147, 8.684], [7.065, 13.306, 11.948], [4.827, 8.859, 2.889], [8.246, 10.068, 3.223], [8.75, 6.777, 2.392]], "S": [[2.905, 9.692, 3.68], [12.161, 1.909, 0.383], [0.875, 8.433, 13.121], [10.901, 6.3, 1.803], [8.218, 4.421, 0.227], [4.426, 3.821, 6.202], [7.578, 1.498, 6.261], [12.067, 4.152, 3.993], [7.172, 5.201, 1.849], [8.564, 12.21, 13.164], [1.198, 4.024, 1.529], [9.563, 9.071, 4.719], [11.614, 9.242, 7.527], [6.151, 10.33, 3.931], [9.892, 1.376, 9.216], [7.643, 1.761, 11.457], [9.019, 12.148, 3.15], [11.82, 6.166, 3.623], [3.294, 5.642, 8.962], [8.257, 1.474, 1.258]], "Sb": [[1.953, 10.468, 12.208], [3.927, 1.628, 5.353], [0.84, 3.895, 3.953], [8.218, 2.977, 8.238], [7.093, 3.449, 4.281], [2.501, 7.26, 0.813], [6.21, 3.317, 12.763], [1.495, 0.974, 10.248], [4.394, 6.584, 10.919], [4.09, 3.309, 8.788]], "Se": [[4.865, 6.632, 3.746], [10.625, 10.948, 8.512], [3.112, 2.469, 11.479], [10.399, 6.752, 12.04], [1.934, 0.434, 0.318], [8.242, 8.792, 1.226], [8.467, 7.154, 4.711], [10.114, 4.545, 11.214], [5.774, 0.321, 6.738], [6.423, 4.942, 10.757], [1.908, 9.207, 9.927], [5.049, 13.547, 13.198], [11.719, 1.386, 8.073], [7.288, 12.304, 9.801], [5.305, 2.04, 3.157], [3.154, 5.376, 12.843], [12.417, 3.937, 11.141], [9.634, 12.241, 6.834], [10.821, 5.854, 7.185], [0.465, 12.09, 7.759], [1.356, 12.128, 1.526], [13.003, 5.106, 7.639], [6.383, 10.116, 10.023], [13.313, 11.233, 4.469], [9.123, 2.205, 3.128], [0.385, 1.339, 3.754], [9.79, 3.903, 6.406], [5.544, 12.256, 1.444], [4.778, 7.333, 5.975], [3.365, 12.796, 10.064], [9.715, 8.21, 10.396], [1.861, 2.202, 7.966], [7.641, 8.883, 11.484], [11.713, 10.115, 1.362], [13.444, 9.544, 2.809], [1.123, 8.226, 6.597], [13.32, 11.631, 11.742], [11.497, 13.627, 1.157], [11.253, 0.047, 6.109], [4.603, 8.805, 0.548], [13.336, 5.646, 9.882], [4.123, 10.841, 7.054]]}}, "notes_on_the_results": {"why_null": "Values of r2scan_gap_ev and hse06_gap_ev that aren't known to be sound are left out."}, "run_times": ["the first learned potential's quench at 0.5 K/ps in LAMMPS, 4 melts to a run, 4 runs (399 to 401 atoms): 5,650 to 8,356 s each on 4 vCPUs (AMD EPYC).", "the second learned potential's quench at 0.5 K/ps in LAMMPS, 16 melts to a run: 6,845 s on 16 vCPUs (AMD EPYC).", "the second learned potential's quench of small cells in LAMMPS, 6 cells to a run: 101 s on 8 vCPUs (Intel Xeon).", "r²SCAN-D3 relaxation of the atoms in the DFT code, 6 cells to a run: 811 s on 16 vCPUs (Intel Xeon).", "HSE06 single point, 6 cells to a run: 135 s on 16 vCPUs (AMD EPYC).", "r²SCAN-D3 single point, 6 cells to a run: 98 s on 16 vCPUs (Intel Xeon)."]}